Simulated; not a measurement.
{"subject": "Segregation of Ti to the Σ17 (530)[001] symmetric tilt boundary of Mo (bcc)", "series": ["Guests at the Σ17 (530)[001] symmetric tilt boundary of Mo (bcc), in which the guest changes", "Ti at the grain boundaries of Mo (bcc), in which the boundary changes", "Ti at the Σ17 (530)[001] symmetric tilt boundary of bcc metals, in which the host changes"], "method": "Plane-wave PAW r²SCAN, at a cutoff of 450 eV, with no spin–orbit coupling, zero-point energy or entropy. The periodic cell has 144 sites and one guest for every 0.87 nm² of the boundary, 9.5 Å from its images. Its size is fixed, and its second boundary, whose atoms are held, is 13.2 Å away. The learned potential PET-MAD proposed forms at the boundary from 22 starts. r²SCAN relaxed 6 of those forms, mostly the likeliest to be lowest. The perfect crystal, in a cell of 128 sites, was searched likewise. The starts had the guest both on sites and in holes, and an atom that it replaces goes to the perfect crystal. A guest beside a vacancy wasn't tried, and a large one may lie lower there. Relaxations ran to 0.015 eV/Å, looser than the program's default, on 4 k-points with a Gaussian smearing of 0.25 eV. Each energy is a single point on 25 k-points, at a smearing of 0.15 eV, with a search for lower electronic states, extrapolated to no smearing. In those the program solves a few k-points and interpolates to the rest, which isn't its default, and the search's trials take a coarser mesh. The other cells' meshes are about as dense. The other methods are such single points on r²SCAN's lowest structures, scaled to their own volume of Mo: PBEsol (330 eV, lengths × 0.9932) and RPBE (330 eV, lengths × 1.008). Neighbours are an element's atoms up to 1.25 times as far as its nearest. A segregation energy is a form's energy less that of the guest's lowest form in the perfect crystal, so a negative one means that the boundary binds it. Whether the guest would dissolve or precipitate isn't tested.", "known_errors": "In our tests on 14 cases in metals, twice the area moved the lowest segregation energy by 0.04 eV on average (6% of the mean size, and at most 0.20 eV), and the change in the work of separation by 0.05 eV on average (5% of the mean size, and at most 0.39 eV). Harder searches on other potentials found a form over 0.05 eV lower, in the bulk or at the boundary, in none of 40 random cases, and on the faces in 1 of 40.", "lab_check": "This sort missed its lab check, of segregation energies in metals. Differences between guests' enthalpies in one metal were off by 0.43 eV, or 139% of their measured size. The median of three of our higher-energy boundaries stood for a polycrystal. Ours is the lowest site's energy at 0 K, while a measurement is made hot, and averages over many sites.", "clean_boundary": {"method": "r²SCAN", "crystal": "bcc", "sigma": 17, "disorientation_deg": 28.07, "energy_J_m2": 2.053, "excess_volume_A": 0.22, "work_of_separation_J_m2": 4.55, "roomiest_hole_radius_A": 2.0, "roomiest_hole_radius_in_the_bulk_A": 1.76, "repeat_in_coincidence_cells": 1, "found_by": "A search of 2,924 trials on interatomic potentials, ranked by the learned PET-MAD, varied the grains' slide, the boundary's number of atoms and its repeat, at the crystal's composition. r²SCAN relaxed the lowest candidates, and this is the lowest of those that ended soundly, or the simplest that ties with it."}, "in_the_perfect_crystal": [{"form": "in place of Mo", "r²SCAN": {"site_without_the_guest": {"neighbours": "14 Mo at a mean 2.91 Å", "Voronoi_volume_A3": 15.6}, "guest_to_neighbours_A": {"Mo": [2.74, 2.74, 2.74, 2.74, 2.74, 2.74, 2.74, 2.74, 3.14, 3.14, 3.14, 3.14, 3.14, 3.14]}, "guest_Voronoi_volume_A3": 15.8, "largest_move_of_the_host_A": 0.01, "guest_Bader_charge_e": 1.2}}], "at_the_boundary": [{"form": "in place of Mo, 3.0 Å from the plane", "such_places_per_nm2": 6.91, "r²SCAN": {"site_without_the_guest": {"neighbours": "14 Mo at a mean 2.93 Å", "Voronoi_volume_A3": 16.2}, "guest_to_neighbours_A": {"Mo": [2.68, 2.75, 2.75, 2.76, 2.79, 2.81, 2.82, 3.04, 3.04, 3.04, 3.14, 3.14, 3.18, 3.18]}, "guest_Voronoi_volume_A3": 16.4, "largest_move_of_the_host_A": 0.05, "guest_Bader_charge_e": 1.22, "segregation_energy_eV": 0.08}}, {"form": "in place of Mo, 0.7 Å from the plane (the roomiest site)", "such_places_per_nm2": 6.91, "r²SCAN": {"site_without_the_guest": {"neighbours": "13 Mo at a mean 2.99 Å", "Voronoi_volume_A3": 17.6}, "guest_to_neighbours_A": {"Mo": [2.68, 2.74, 2.76, 2.84, 2.85, 2.86, 3.12, 3.14, 3.14, 3.17, 3.2, 3.27]}, "guest_Voronoi_volume_A3": 18.0, "largest_move_of_the_host_A": 0.06, "guest_Bader_charge_e": 1.22, "segregation_energy_eV": 0.12}}, {"form": "in place of Mo, 3.6 Å from the plane", "such_places_per_nm2": 6.91, "r²SCAN": {"site_without_the_guest": {"neighbours": "13 Mo at a mean 2.88 Å", "Voronoi_volume_A3": 15.5}, "guest_to_neighbours_A": {"Mo": [2.57, 2.69, 2.71, 2.74, 2.74, 2.76, 2.76, 2.78, 3.11, 3.12, 3.14, 3.14, 3.19]}, "guest_Voronoi_volume_A3": 15.6, "largest_move_of_the_host_A": 0.08, "guest_Bader_charge_e": 1.17, "segregation_energy_eV": 0.18}}, {"form": "in place of Mo, 1.9 Å from the plane", "such_places_per_nm2": 6.91, "r²SCAN": {"site_without_the_guest": {"neighbours": "14 Mo at a mean 2.96 Å", "Voronoi_volume_A3": 16.7}, "guest_to_neighbours_A": {"Mo": [2.66, 2.72, 2.73, 2.77, 2.86, 2.88, 2.9, 2.97, 3.12, 3.15, 3.16, 3.21, 3.22, 3.23]}, "guest_Voronoi_volume_A3": 17.0, "largest_move_of_the_host_A": 0.08, "guest_Bader_charge_e": 1.21, "segregation_energy_eV": 0.19}}, {"form": "in place of Mo, 2.6 Å from the plane", "such_places_per_nm2": 6.91, "r²SCAN": {"site_without_the_guest": {"neighbours": "12 Mo at a mean 2.85 Å", "Voronoi_volume_A3": 15.5}, "guest_to_neighbours_A": {"Mo": [2.52, 2.66, 2.67, 2.73, 2.74, 2.76, 2.79, 2.87, 3.1, 3.1, 3.13, 3.14]}, "guest_Voronoi_volume_A3": 15.6, "largest_move_of_the_host_A": 0.04, "guest_Bader_charge_e": 1.14, "segregation_energy_eV": 0.2}}, {"form": "in place of Mo, 1.6 Å from the plane (the tightest site)", "such_places_per_nm2": 6.91, "r²SCAN": {"site_without_the_guest": {"neighbours": "8 Mo at a mean 2.71 Å", "Voronoi_volume_A3": 15.4}, "guest_to_neighbours_A": {"Mo": [2.43, 2.59, 2.68, 2.68, 2.72, 2.73, 2.9, 3.04]}, "guest_Voronoi_volume_A3": 15.4, "largest_move_of_the_host_A": 0.09, "guest_Bader_charge_e": 1.09, "segregation_energy_eV": 0.25}}], "lowest_form": {"segregation_energy_eV": {"r²SCAN": 0.08, "PBEsol": 0.11, "RPBE": 0.09}, "agreement": "The methods agree on the sign. In r²SCAN, PBEsol and RPBE the guest prefers the bulk. They span 0.03 eV, or 27% of the largest."}, "cohesion": {"method": "The cell is parted at the weakest cut that was found for the clean boundary (others may be as weak) by 13 Å of vacuum, with a dipole correction, and relaxed. The change in the work of separation is the guest's energy on the faces less that in its lowest form at the boundary (Rice and Wang's measure), so a positive one strengthens it and a negative one embrittles it. This is ideal brittle parting, with no plasticity, and it matters only as far as the guest gathers there. r²SCAN relaxed 3 of the potential's forms on the faces.", "lab_check": "This sort passed its lab check, of the sign of a guest's effect on cohesion in metals. Most of those measurements are loose, and the size of the change is unchecked.", "with_the_guest_in_its_lowest_form_on_or_just_under_either_face": {"form": "in place of Mo, in the outermost plane of a face", "r²SCAN": {"site_without_the_guest": {"neighbours": "7 Mo at a mean 2.79 Å"}, "guest_to_neighbours_A": {"Mo": [2.63, 2.63, 2.69, 2.69, 3.02, 3.12, 3.13, 3.16]}, "largest_move_of_the_host_A": 0.06, "guest_Bader_charge_e": 0.95, "change_in_work_function_eV": -0.08, "segregation_energy_eV": -0.27}, "change_in_work_of_separation_eV_per_guest": {"r²SCAN": -0.35, "PBEsol": -0.41, "RPBE": -0.33}, "at_this_coverage": {"r²SCAN": {"J_m2": -0.06, "percent_of_the_clean_work": -1.4}}, "agreement": "The methods agree on the sign. In r²SCAN, PBEsol and RPBE it lowers the work of separation of the boundary. They span 0.08 eV, or 20% of the largest."}, "with_the_guest_left_where_that_cut_finds_it": "That cut misses the guest, which stays 2.5 Å under a face."}, "structure": {"about": "The lowest form at the boundary, relaxed in r²SCAN, in Å, from the guest outwards. The boundary is normal to z.", "cell": [[9.452, 0.0, 0.0], [4.726, 9.186, 0.0], [0.0, 0.0, 26.369]], "atoms": "Ti 0.00 0.00 0.00; Mo 1.49 -2.14 -0.63; Mo -1.57 2.21 0.45; Mo 1.59 2.20 0.44; Mo 1.52 0.56 -2.23; Mo -1.67 -2.14 -0.63; Mo -1.33 -0.47 2.43; Mo -1.64 0.56 -2.22; Mo 0.19 1.74 2.48; Mo 1.83 -0.47 2.39; Mo -0.21 -2.69 1.41; Mo 3.14 0.00 -0.02; Mo -3.14 0.00 -0.02; Mo -0.07 2.71 -1.67; Mo -0.07 -1.59 -2.76; Mo 2.94 -2.70 1.42; Mo -2.96 1.73 2.50; Mo 3.08 -1.60 -2.77; Mo 3.08 2.72 -1.68; Mo -0.09 -4.33 -1.15; Mo -0.17 4.35 1.08; Mo -0.07 1.10 -4.38; Mo 3.35 1.73 2.50; Mo -3.22 2.72 -1.68; Mo -3.37 -2.70 1.42; Mo -3.22 -1.60 -2.77; Mo 0.98 -2.86 3.54; Mo 0.62 -0.25 4.97; Mo -2.17 -2.87 3.55; Mo -4.48 -0.46 2.37; Mo -1.00 1.90 4.63; Mo 4.66 0.55 -2.21; Mo 1.50 -3.76 -3.30; Mo 4.73 2.19 0.44; Mo 1.50 -1.06 -4.93; Mo 1.51 3.27 -3.85; Mo -1.65 -3.76 -3.30; Mo -4.82 -2.12 -0.62; Mo -1.65 -1.06 -4.93; Mo -1.64 3.27 -3.85; Mo 2.97 4.33 1.09; Mo 2.15 1.90 4.63; Mo 3.08 1.10 -4.37; Mo -3.24 -4.31 -1.15; Mo -3.21 1.09 -4.36; Mo -2.53 -0.25 4.96; Mo 1.03 4.13 3.68; Mo -2.12 4.13 3.67; Mo -0.79 -2.40 5.61; Mo 3.77 -0.25 4.97; Mo -0.07 -3.22 -5.46; Mo 2.36 -2.40 5.60; Mo 4.66 3.26 -3.85; Mo 1.53 1.62 -6.52; Mo -1.62 1.62 -6.52; Mo -4.80 -3.76 -3.29; Mo 4.18 4.13 3.68; Mo -4.80 -1.05 -4.92; Mo -5.32 -2.86 3.55; Mo -0.05 3.82 -5.99; Mo -3.22 -3.22 -5.46; Mo -0.13 -0.50 -7.12; Mo 0.69 2.47 6.67; Mo -0.88 0.27 7.20; Mo -3.94 -2.40 5.61; Mo 5.30 1.89 4.63; Mo -2.46 2.47 6.66; Mo 2.27 0.27 7.20; Mo 6.13 4.33 1.08; Mo 0.78 -4.59 6.06; Mo 3.02 -0.50 -7.12; Mo 3.10 3.82 -5.99; Mo -6.40 -4.31 -1.15; Mo -3.28 -0.50 -7.12; Mo 2.36 4.59 6.07; Mo 0.73 -1.87 7.72; Mo 3.84 2.47 6.67; Mo 1.43 -2.69 -7.58; Mo 4.68 1.62 -6.52; Mo -1.72 -2.69 -7.58; Mo -4.03 0.27 7.20; Mo -2.43 -1.87 7.72; Mo 0.08 2.20 -8.56; Mo -6.37 -3.22 -5.46; Mo -0.85 -4.04 8.26; Mo -0.86 3.00 8.81; Mo -3.07 2.20 -8.56; Mo -5.52 -4.59 6.06; Mo 0.72 0.83 9.34; Mo -4.87 -2.69 -7.58; Mo 3.23 2.20 -8.56; Mo -1.54 4.34 -8.22; Mo 1.61 4.34 -8.22; Mo 6.25 3.82 -5.98; Mo 2.30 -4.04 8.26; Mo 2.29 2.99 8.81; Mo 1.20 -0.03 -9.51; Mo -2.43 0.83 9.34; Mo -5.58 -1.87 7.72; Mo -1.95 -0.03 -9.51; Mo -0.33 -2.24 -9.64; Mo -0.85 -1.33 9.89; Mo -4.00 -4.04 8.26; Mo 3.87 0.83 9.34; Mo 2.30 -1.33 9.89; Mo 2.82 -2.24 -9.64; Mo 4.76 4.34 -8.22; Mo 4.35 -0.03 -9.51; Mo -3.48 -2.24 -9.64; Mo -4.00 -1.33 9.89; Mo 5.44 3.00 8.81; Mo -1.12 2.36 -10.69; Mo 0.72 -3.49 10.42; Mo 2.03 2.36 -10.69; Mo -2.43 -3.49 10.42; Mo 0.71 3.54 10.97; Mo -0.86 1.38 11.51; Mo 0.41 4.56 -10.81; Mo -2.44 3.54 10.97; Mo 2.29 1.38 11.51; Mo 0.87 -2.39 -11.77; Mo 0.74 -0.77 12.03; Mo 5.18 2.36 -10.69; Mo -0.75 -0.25 -12.11; Mo 3.86 3.54 10.97; Mo -2.29 -2.39 -11.77; Mo 3.56 4.56 -10.81; Mo -4.01 1.38 11.51; Mo -2.41 -0.77 12.03; Mo -5.58 -3.49 10.42; Mo 2.40 -0.25 -12.11; Mo 3.90 -0.77 12.03; Mo -3.90 -0.25 -12.11; Mo 0.65 1.90 -12.74; Mo -0.83 -2.97 12.56; Mo 2.33 -2.97 12.56; Mo -2.50 1.90 -12.75; Mo -5.44 -2.39 -11.77; Mo 3.80 1.90 -12.75; Mo -3.98 -2.97 12.56; Mo 6.71 4.56 -10.81; Mo -0.92 4.09 13.17; Mo 2.24 4.09 13.17; Mo 5.39 4.09 13.17"}, "run_times": ["relaxations with the learned potential PET-MAD, which propose the guest's sites, 3 runs (128 to 144 atoms): 57 to 99 s each on 16 vCPUs (AMD EPYC).", "r²SCAN relaxation, 12 runs (128 to 144 atoms): 177 to 800 s each on 8 vCPUs (AMD EPYC, Intel Xeon).", "r²SCAN single point, with a search for lower electronic states, in the DFT code, 8 runs (128 to 144 atoms): 340 to 2,029 s each on 16 vCPUs (AMD EPYC, Intel Xeon).", "r²SCAN single point, with a search for lower electronic states, in the DFT code, 5 runs (128 to 144 atoms): 35 to 80 s each on one H200.", "PBEsol stresses of the perfect crystal, for its lattice, in the DFT code (1 atoms): 5 s on 16 vCPUs (AMD EPYC).", "PBEsol single point, with a search for lower electronic states, in the DFT code, 5 runs (128 to 144 atoms): 21 to 37 s each on one H200.", "RPBE stresses of the perfect crystal, for its lattice, in the DFT code (1 atoms): 4 s on 16 vCPUs (AMD EPYC).", "RPBE single point, with a search for lower electronic states, in the DFT code, 4 runs (128 to 144 atoms): 19 to 32 s each on one H200.", "RPBE single point, with a search for lower electronic states, in the DFT code (128 atoms): 17 s on one H100.", "PBEsol single point, with a search for lower electronic states, in the DFT code, 2 runs (144 atoms): 429 to 450 s each on 16 vCPUs (AMD EPYC, Intel Xeon).", "RPBE single point, with a search for lower electronic states, in the DFT code, 2 runs (144 atoms): 415 to 474 s each on 16 vCPUs (AMD EPYC).", "r²SCAN relaxation, in which at least one calculation stopped for want of memory: 581 s on 8 vCPUs (AMD EPYC).", "r²SCAN relaxation, 5 runs (144 atoms): 14 to 20 s each on one H200."]}